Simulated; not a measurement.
{"material": "P4/mmm FeNi(101) on P-3c1 Mg₄Ta₂O₉(0001)", "family": "metals on semiconductors and insulators", "design": {"substrate": "Mg4Ta2O9", "film": "FeNi", "fit": 1}, "method": "One abrupt interface between two stoichiometric slabs in vacuum, at 0 K, with the film strained to the substrate. Indices are on the axes of each space group's standard setting. Each crystal was relaxed beforehand in r²SCAN+rVV10 in VASP. The learned potential PET-MAD ranked its faces and endings, and with D3 chose the arrangement, and but for magnetic metals and some other magnets set the film's thinning and inner displacements and each slab's far face, which DFT holds as they are. r²SCAN+rVV10 in our DFT code (PAW, 480 eV, dipole correction) relaxed up to 6 Å on each side of the interface, and the same atoms of each slab alone, for up to three pairs of endings. The values are those of the pair with the highest work of separation less the cost of its two cuts, which is the potential's less what the bare slabs gain in DFT. Band edges are those of the unstrained bulk crystals in HSE06, plus any spin–orbit shift from r²SCAN in VASP, lined up by the atoms' potentials in each slab's middle, and followed to the interface along any field there.", "check_against_measurements": {"summary": "The barriers were compared with published measurements on 249 pairs, whatever face was measured and with a pair's two barriers related by its measured gap, and were 0.45 eV off for electrons and 0.53 for holes (root mean square), with the largest misses on wide gaps. Their differences between two substrates under one metal beat predicting none, though for electrons only narrowly without the gaps of over 5 eV, but those between two metals on one substrate didn't: they were 0.44 eV off against 0.38, though 70% of those measured at 0.2 eV or more had the right sign. The works were compared with those of 62 pairs, mostly from liquid drops on ceramics or glass and then raised by 28% (the median by which the solid metals' calculated surface energies exceed their liquids' measured surface tensions), and were 0.76 J/m² too high on average, most of all on nitrides, SiC and diamond, and their differences were worse than predicting none (1.04 against 0.54 J/m²). The dipole is unchecked. Where two metals' barriers were calculated to differ by 0.65 eV or more, the measured difference was typically a third of that, so a ranking of metals is the calculation's, and may not hold in real contacts. The 25 electron barriers that were calculated at 0.6 eV or less, with 1.5 eV or more for holes, were 0.5 eV too low on average. About a fifth of the library was added after this comparison: most of its magnets, ordered alloys and semimetals, every crystal of over 24 atoms, and those with Pr, Nd or a noble gas. Eleven electron barriers with those metals, seven of them Cr's, were then 0.77 eV off, or 0.43 without Cr on BN, which was 2.2 eV too low. Three more were stopped unfinished.", "properties": {"electron barrier": {"bar": "missed, with an error in a change of substrate of 0.63 eV, against a bar of 0.40 and 1.31 for predicting no change", "least_change_taken_as_resolved": "0.65 eV"}, "hole barrier": {"bar": "missed, with an error in a change of substrate of 0.80 eV, against a bar of 0.40 and 1.71 for predicting no change", "least_change_taken_as_resolved": "0.8 eV"}}, "failed": {"a barrier's change between two metals on one substrate": "an error of 0.44 eV, against a bar of 0.40 and 0.38 for predicting no change", "work of separation": "an error in a change of 1.04 J/m², against a bar of 0.45 and 0.54 for predicting no change"}}, "known_limit": "Against measurements of liquid metals on crystals with a gap, this method's works of separation did worse than predicting no change. They are those of ideal, clean faces, and can be many times the measured ones, above all on diamond, SiC and nitrides.", "warnings": ["r²SCAN often makes a magnetic metal's moments too large, as it may FeNi's.", "Only those faces of Mg₄Ta₂O₉ that have small cells were tried, so it may have one of lower energy.", "Nothing tests how far the two crystals would react in time, or whether this interface could be grown. Other faces, endings or oxygen contents can give very different values."], "substrate": {"formula": "Mg4Ta2O9", "space_group": "P-3c1", "lattice_lengths_A": [5.135, 5.135, 13.96], "face": "(0001)", "cells_in_the_ending": 1, "outer_planes_before_relaxing": "Mg, O₃ at 1.0 Å, Ta at 1.8 Å, Mg at 2.4 Å", "on_the_relaxed_bare_face": "each element's outermost atom lies at a depth of 0.0 Å for Mg, 0.3 Å for O and 1.2 Å for Ta", "hse06_gap_eV": 5.89, "r2scan_rvv10_gap_without_spin_orbit_coupling_eV": 4.82, "spin_orbit_coupling_included": true, "bare_ionisation_energy_eV": 6.44, "bare_electron_affinity_eV": 0.55}, "film": {"formula": "FeNi", "space_group": "P4/mmm", "lattice_lengths_A": [2.498, 2.498, 3.536], "face": "(101)", "cells_in_the_ending": 1, "outer_planes_before_relaxing": "FeNi, FeNi at 2.0 Å", "on_the_relaxed_bare_face": "each element's outermost atom lies at a depth of 0.0 Å for Fe and 0.0 Å for Ni", "note": "The lattice lengths are the unstrained crystal's, and the bare levels the strained film's.", "bare_work_function_eV": 4.87}, "fit": "2 cells of FeNi(101) on 1 of Mg₄Ta₂O₉(0001), with [1-1-1] along [11-20], in 22.8 Å² and 69 atoms; the film is strained by +2.8% and +2.7% in the plane and −3.0% along its normal", "values": {"electron_barrier_eV": 2.01, "hole_barrier_eV": 3.87, "work_of_separation_J_per_m2": 1.12, "shortest_distance_across_A": 2.39, "interface_dipole_eV": 2.3}, "standard_errors": {}, "definitions": {"electron_barrier_eV": "The substrate's conduction edge less the Fermi level.", "hole_barrier_eV": "The Fermi level less the substrate's valence edge.", "work_of_separation_J_per_m2": "The energy to part the interface into two relaxed slabs, with the film still strained.", "shortest_distance_across_A": "The shortest distance between an atom of the substrate and one of the film.", "interface_dipole_eV": "How far joining raises the film's levels against the substrate's, from where a common vacuum level puts them."}, "search": ["the learned potential PET-MAD, with D3's dispersion, relaxed 32 placings, and has a work of separation of 1.04 J/m² for this one", "Mg₄Ta₂O₉ ends, before relaxing and in one cell of its face, in Mg, O₃ at 1.0 Å, Ta at 1.8 Å, Mg at 2.4 Å", "FeNi ends, before relaxing and in one cell of its face, in FeNi, FeNi at 2.0 Å", "FeNi's (101) is (111) on the fcc-like axes that are often used for it", "the potential has no spin, and was given Cr in place of Fe", "in the search, magnetic FeNi kept its bulk's structure throughout"], "other_endings": [], "bonding": "shortest distance across 2.39 Å (Ni–Mg, the film's atom first); contacts within 1.17 times their covalent radii and 0.7 Å of both atoms' shortest: Ni–Mg 4.4 per nm² at 2.39 Å, Fe–Mg 8.8 per nm² at 3.04–3.08 Å", "magnetism": ["bulk FeNi is ferromagnetic, with 2.9 µB on Fe and 0.7 µB on Ni and 3.5 µB for each formula unit, which came lowest from 10 collinear starts in VASP's r²SCAN before it was relaxed, by 135 meV for each magnetic atom; longer and non-collinear orders weren't tried, and the real crystal's may differ", "in our DFT code's spheres, which differ from VASP's, its magnetic atoms nearest the interface have 3.2 µB on Fe and 0.8 µB on Ni, against 3.2 µB on Fe and 0.8 µB on Ni at the bare face; inside the slab they have 3.0 µB on Fe and 0.8 µB on Ni", "with spins started as in the bulk, the joined cell has 44.1 µB, and its parts 43.7"], "moments_of_the_structures_atoms_bohr_magnetons": [-0.0, 0.0, 0.0, 0.0, -0.0, -0.0, 0.0, 0.0, 0.0, -0.0, -0.0, 0.0, 0.0, 0.0, -0.0, -0.0, 0.0, 0.0, 0.0, -0.0, -0.0, 0.0, 0.0, 0.0, -0.0, -0.0, 0.0, 0.0, 0.0, 0.0, 0.0, 0.0, 0.0, 0.0, -0.0, 0.0, 0.0, 0.0, 0.0, 0.0, 0.0, -0.0, 0.01, 0.01, -0.01, 3.14, 0.82, 2.98, 0.81, 2.97, 0.78, 2.98, 0.84, 3.01, 0.84, 3.19, 0.84, 3.14, 0.82, 2.99, 0.81, 2.97, 0.79, 2.97, 0.81, 3.01, 0.82, 3.21, 0.76], "structure": {"cell_A": [[5.135, 0.0, 0.0], [-2.568, 4.447, 0.0], [0.0, 0.0, 44.8]], "symbols": "Mg O O O Ta Mg O O O Mg Ta O O O Mg Mg O O O Ta Mg O O O Mg Ta O O O Mg Mg O O O Ta Mg O O O Mg Ta O O O Mg Fe Ni Fe Ni Fe Ni Fe Ni Fe Ni Fe Ni Fe Ni Fe Ni Fe Ni Fe Ni Fe Ni Fe Ni", "substrate_atoms": 45, "positions_from_the_learned_potential_A": [[-0.0, 2.96, 6.53], [4.19, 1.39, 6.92], [1.68, 0.12, 6.92], [1.84, 2.93, 6.92], [2.57, 4.44, 7.75], [2.57, 1.48, 8.28], [3.32, 3.15, 9.24], [0.75, 1.3, 9.23], [1.07, 4.44, 9.23], [-0.0, 2.96, 10.1], [-2.57, 4.45, 10.73], [1.6, 3.02, 11.55], [-0.85, 4.32, 11.55], [-0.75, 1.55, 11.55], [2.57, 1.48, 12.5], [0.0, 2.96, 12.95], [0.97, 1.42, 13.91], [3.42, 0.13, 13.91], [3.32, 2.9, 13.91], [0.0, 0.0, 14.72], [2.57, 1.48, 15.38], [-0.74, 1.29, 16.22], [1.82, 3.16, 16.22], [1.49, 0.0, 16.22], [0.0, 2.96, 17.05], [0.0, 0.0, 17.72], [-1.6, 3.02, 18.53], [0.85, 4.32, 18.53], [0.75, 1.55, 18.53], [2.57, 1.48, 19.48], [0.0, 2.96, 19.93], [4.17, 1.42, 20.89], [1.72, 0.13, 20.89], [1.82, 2.9, 20.89], [5.13, 0.0, 21.71], [2.57, 1.48, 22.35], [-1.81, 3.16, 23.2], [0.75, 1.28, 23.21], [1.05, 4.43, 23.18], [-0.01, 2.94, 24.15], [2.55, 4.43, 24.69], [1.58, 3.02, 25.43], [-0.99, 4.31, 25.69], [-0.78, 1.51, 25.44], [2.55, 1.48, 26.06], [3.86, 1.53, 38.27], [0.0, 3.75, 38.27], [2.57, 0.79, 36.29], [0.01, 0.79, 36.29], [1.29, 0.05, 34.31], [3.86, 0.05, 34.31], [3.86, 1.53, 32.33], [0.01, 3.76, 32.33], [2.58, 0.79, 30.36], [0.01, 0.79, 30.36], [1.3, 0.05, 28.38], [3.86, 0.05, 28.38], [2.57, 3.75, 38.27], [1.29, 1.53, 38.27], [1.29, 3.01, 36.29], [-1.28, 3.01, 36.29], [0.01, 2.27, 34.31], [2.57, 2.27, 34.31], [2.58, 3.76, 32.33], [1.29, 1.53, 32.33], [1.29, 3.02, 30.36], [-1.27, 3.02, 30.36], [0.01, 2.28, 28.38], [2.58, 2.28, 28.38]], "relaxed_positions_A": [[-0.0, 2.96, 6.53], [4.19, 1.39, 6.92], [1.68, 0.12, 6.92], [1.84, 2.93, 6.92], [2.57, 4.44, 7.75], [2.57, 1.48, 8.28], [3.32, 3.15, 9.24], [0.75, 1.3, 9.23], [1.07, 4.44, 9.23], [-0.0, 2.96, 10.1], [-2.57, 4.45, 10.73], [1.6, 3.02, 11.55], [-0.85, 4.32, 11.55], [-0.75, 1.55, 11.55], [2.57, 1.48, 12.5], [0.0, 2.96, 12.95], [0.97, 1.42, 13.91], [3.42, 0.13, 13.91], [3.32, 2.9, 13.91], [0.0, 0.0, 14.72], [2.57, 1.48, 15.38], [-0.74, 1.29, 16.22], [1.82, 3.16, 16.22], [1.49, 0.0, 16.22], [0.0, 2.96, 17.05], [0.0, 0.0, 17.72], [-1.6, 3.02, 18.53], [0.85, 4.32, 18.53], [0.75, 1.55, 18.53], [2.57, 1.48, 19.48], [0.0, 2.96, 19.93], [4.17, 1.42, 20.89], [1.72, 0.13, 20.89], [1.82, 2.9, 20.89], [5.14, 0.0, 21.7], [2.57, 1.48, 22.35], [-1.79, 3.14, 23.19], [0.74, 1.27, 23.21], [1.06, 4.45, 23.21], [-0.0, 2.93, 24.16], [2.56, 4.4, 24.68], [1.62, 2.97, 25.38], [-0.93, 4.22, 25.61], [-0.69, 1.46, 25.61], [2.55, 1.44, 26.06], [4.12, 1.14, 38.17], [0.26, 3.37, 38.17], [2.83, 0.4, 36.19], [0.27, 0.4, 36.19], [1.55, -0.34, 34.21], [4.12, -0.34, 34.21], [4.16, 1.17, 32.19], [0.27, 3.37, 32.23], [2.81, 0.34, 30.27], [0.28, 0.41, 30.06], [1.28, -0.55, 27.98], [3.83, -0.56, 28.28], [2.83, 3.37, 38.17], [1.55, 1.14, 38.17], [1.55, 2.63, 36.19], [-1.02, 2.63, 36.19], [0.27, 1.89, 34.21], [2.83, 1.89, 34.21], [2.87, 3.39, 32.19], [1.56, 1.15, 32.21], [1.48, 2.61, 30.29], [-1.03, 2.61, 30.1], [-0.18, 1.71, 27.96], [2.43, 1.67, 28.44]], "largest_force_eV_per_A": 0.071}, "run_times": ["structure search with the learned potential PET-MAD and D3 (69 atoms): 182 s on 16 vCPUs (AMD EPYC).", "r²SCAN+rVV10 potentials and edges of a bulk crystal in our DFT code (30 atoms): 8 s on 16 vCPUs (AMD EPYC).", "HSE06 band edges of a bulk crystal in our DFT code (30 atoms): 26 s on 60 vCPUs (AMD EPYC).", "r²SCAN+rVV10 relaxation of a slab in our DFT code, 4 runs (24 to 69 atoms): 91 to 2,707 s each on 16 vCPUs (Intel Xeon).", "r²SCAN+rVV10 single point of a slab in our DFT code, 3 runs (24 to 69 atoms): 41 to 723 s each on 16 vCPUs (AMD EPYC, Intel Xeon)."]}